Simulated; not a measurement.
{"property": "nucleation of a metal on a surface: a small cluster, flat against heaped", "metal": "Bi", "atoms": 6, "substrate": "Al(111)", "series": ["Bi clusters on Al(111), by the number of atoms", "Clusters of 6 atoms on Al(111), by the metal", "Clusters of 6 Bi atoms, by the substrate"], "slab": "The slab was cut from the bulk crystal, and its lowest 32 atoms are held. Its cell has 64 atoms.", "method": "Plane-wave PAW DFT in our DFT code, with a dipole correction, a 3×3 k-mesh and 0.15 eV of Gaussian smearing, from which the energies are extrapolated to none. r²SCAN+rVV10 (cutoff 450 eV) chose the structures. RPBE (420 eV) and PBEsol (420 eV) relaxed those again wherever they give a value, with no wider search. Each of these has its own lattice constant. In our DFT code each final energy had a search for lower electronic states with collinear spins, which doesn't try every magnetic order. There is no spin–orbit, zero-point or thermal term, and no vibrations were calculated. The free atom is in each method's lowest state, which needn't be the real atom's.", "search": "The learned potentials PET-MAD-S v1.6.0 and PET-OMat-S v1.0.0 (with D3) relaxed 220 random, grown and altered starts, and any that split or came within 4.3 Å of its periodic image was dropped. r²SCAN+rVV10 at 450 eV on a 2×2 k-mesh shifted off Γ began to relax 16 of their low structures, and went on with 6, of which 3 had the full settings. A potential also chose some of the relaxations' steps, but every structure here ends on DFT's own forces (at most 0.06 eV/Å, or 0.08 in the other relaxed methods).", "definitions": "A cluster is heaped if an atom sits on top of others, or stands over 1.2 Å above one and clearly further from the slab, so an upright one counts. Any other is called flat, and can be tilted, puckered or even three-dimensional. Either may be a saddle. One under which a bond of the slab has parted counts apart, as reacted. Reactions, alloying and defects weren't searched for. But for their difference, the energies are of the lower of flat and heaped, and a positive binding is a gain.", "known_errors": "This method missed our own marks against measurements. In r²SCAN+rVV10, dimers' binding on metals had a median error of 47% (0.09 eV; always guessing the measured median gives 34%), too strong in 6 of 14, with the right sign in 10 of 11 changes over 0.1 eV. Lone atoms' binding, nearly all on metals, had a median error of 26% (0.53 eV; always guessing the measured median gives 15%), too strong in 21 of 26, with the right sign in 48 of 62 changes over 0.1 eV. Whether the flat cluster of six is the lower gave the observed wetting in 50 of 59 pairs, and wrongly said 'wets' in 9 and 'does not wet' in 0, while guessing that metals alone are wetted gets 50. No nitride, silica or passivated face was among these. A search of twice the effort from another seed, on 25 random pairs of this sort, ended over 0.1 eV lower for 8 of 129 structures and as much higher for 1 (by at most 1.2 eV, or 11% of that one's binding against free atoms). It found 6 forms that the first hadn't, and missed 3. With a denser mesh (and a metal one layer thicker) or a wider sheet, the binding per atom of 12 clusters of four against free atoms moved by at most 0.09 eV (2%). Heaped less flat moved by at most 0.11 eV (10% of its mean size), but for one case whose new search missed the lowest heap, by 2.0 eV.", "energies_eV": {"heaped less flat, for the whole cluster (positive if flat is lower)": {"r²SCAN+rVV10": 0.62, "RPBE": 0.49, "PBEsol": 0.65}, "binding per atom, against lone adatoms": {"r²SCAN+rVV10": -0.11, "RPBE": -0.18, "PBEsol": -0.09}, "binding of the last atom, against a lone adatom": {"r²SCAN+rVV10": -0.13, "RPBE": -0.33, "PBEsol": -0.15}, "binding per atom, against free atoms": {"r²SCAN+rVV10": 2.74, "RPBE": 2.34, "PBEsol": 3.14}, "binding against two clusters, of 4 and 2 atoms": {"r²SCAN+rVV10": 0.0, "RPBE": -0.2, "PBEsol": -0.02}, "binding against two clusters, of 3 and 3 atoms": {"r²SCAN+rVV10": 0.02, "RPBE": -0.26, "PBEsol": -0.01}}, "agreement_on_the_sign": {"heaped less flat, for the whole cluster (positive if flat is lower)": "all 3 methods agree", "binding per atom, against lone adatoms": "all 3 methods agree"}, "structures_in_r²SCAN+rVV10": {"surface_cell_ang": [[11.28, 0.0], [5.64, 9.77]], "flat": {"shape": "planar", "raised_atoms": 0, "distances_between_neighbours_ang": [3.1, 3.11, 3.13, 3.2, 3.51, 3.8], "each_atom's_nearest_in_the_slab_ang": ["Al 2.81, Al 2.96, Al 3.03", "Al 2.80, Al 2.81, Al 2.86", "Al 2.97, Al 3.10, Al 3.10", "Al 2.93, Al 3.10", "Al 2.82, Al 2.84, Al 3.08", "Al 2.82, Al 3.20"], "heights_over_the_clean_slab's_highest_atom_but_H_ang": [2.41, 2.3, 2.58, 2.66, 2.39, 2.6], "largest_move_of_a_slab_atom_but_H_ang": 0.13, "atoms'_Hirshfeld_moments_muB": [0.0, 0.0, 0.0, 0.0, 0.0, 0.0], "moment_of_the_cell_muB": 0.0, "work_function_eV": 4.08, "binding_within_the_cluster_lifted_off_and_frozen_eV": 6.83, "binding_of_that_frozen_cluster_to_the_slab_eV": 9.58, "distance_to_its_periodic_image_ang": 4.7, "atoms_from_its_middle_ang": ["Bi 0.84 3.56 -0.08", "Bi 2.53 -3.65 -0.19", "Bi 2.66 1.04 0.09", "Bi 0.30 -0.96 0.17", "Bi -4.23 -1.14 -0.10", "Bi -2.10 1.15 0.11"], "nearest_slab_atoms_ang": ["Al 1.09 -4.59 -2.40", "Al -0.30 2.74 -2.51", "Al 2.61 -2.04 -2.49", "Al -3.01 -2.13 -2.45", "Al -1.64 0.32 -2.55", "Al -4.52 0.41 -2.46", "Al 4.04 -4.58 -2.43", "Al -0.26 -2.09 -2.48", "Al 1.19 5.28 -2.46", "Al 3.98 0.36 -2.48", "Al 2.57 2.82 -2.45", "Al -5.90 -2.08 -2.51", "Al 1.15 0.34 -2.52", "Al -3.08 2.78 -2.47"]}, "heaped": {"shape": "three-dimensional", "raised_atoms": 1, "distances_between_neighbours_ang": [3.01, 3.02, 3.09, 3.15, 3.21, 3.48], "each_atom's_nearest_in_the_slab_ang": ["Al 2.93, Al 2.99", "Al 2.82, Al 2.85, Al 2.98", "Al 2.93, Al 3.03", "Al 2.78, Al 2.81, Al 2.88", "Al 2.86, Al 3.08, Al 3.18", "Al 4.22"], "heights_over_the_clean_slab's_highest_atom_but_H_ang": [2.59, 2.36, 2.69, 2.31, 2.58, 4.06], "largest_move_of_a_slab_atom_but_H_ang": 0.12, "atoms'_Hirshfeld_moments_muB": [0.0, 0.0, 0.0, 0.0, 0.0, 0.0], "moment_of_the_cell_muB": 0.0, "work_function_eV": 4.1, "binding_within_the_cluster_lifted_off_and_frozen_eV": 7.2, "binding_of_that_frozen_cluster_to_the_slab_eV": 8.58, "distance_to_its_periodic_image_ang": 4.3, "atoms_from_its_middle_ang": ["Bi 2.97 1.93 -0.17", "Bi 3.48 -1.17 -0.40", "Bi -1.52 -0.77 -0.07", "Bi -3.50 -3.60 -0.46", "Bi -1.87 2.42 -0.19", "Bi 0.44 1.19 1.29"], "nearest_slab_atoms_ang": ["Al -2.03 -4.32 -2.70", "Al -5.01 -4.33 -2.72", "Al 2.05 -1.85 -2.74", "Al 4.98 -1.83 -2.73", "Al -0.70 3.05 -2.72", "Al -3.56 -1.79 -2.69", "Al 2.10 3.03 -2.74", "Al -0.69 -1.80 -2.69", "Al 3.54 0.61 -2.80", "Al -2.16 0.64 -2.69", "Al -3.56 3.06 -2.81"]}}, "lone_adatom": {"binding_against_the_free_atom_eV": {"r²SCAN+rVV10": 2.85, "RPBE": 2.52, "PBEsol": 3.24}, "in_r²SCAN+rVV10": {"each_atom's_nearest_in_the_slab_ang": ["Al 2.78, Al 2.78, Al 2.78"], "heights_over_the_clean_slab's_highest_atom_but_H_ang": [2.23], "largest_move_of_a_slab_atom_but_H_ang": 0.12, "atoms'_Hirshfeld_moments_muB": [0.0], "moment_of_the_cell_muB": 0.0, "work_function_eV": 4.19}}, "free_atom's_unpaired_electrons": {"r²SCAN+rVV10": 3.0, "RPBE": 3.0, "PBEsol": 3.0, "r²SCAN+rVV10 in VASP": 3.0}, "clean_slab_in_r²SCAN+rVV10": {"work_function_eV": 4.14}, "other_runs": "Those of the lone adatom, the clean slab and the other references are in this pair's record of two atoms, and each smaller cluster's in its own.", "run_times": ["search for a cluster's structures on the learned potential PET-MAD-S v1.6.0 (70 atoms): 549 s on 8 vCPUs (Intel Xeon).", "search for a cluster's structures on the learned potential PET-OMat-S v1.0.0 (70 atoms): 373 s on 8 vCPUs (Intel Xeon).", "r²SCAN+rVV10 points of a first look at a cluster (first steps chosen on PET-MAD-S v1.6.0, corrected to them), in our DFT code, 8 runs (70 atoms): 38 to 137 s each on 8 vCPUs (AMD EPYC 9755, Intel Xeon).", "r²SCAN+rVV10 points of a first look at a cluster (first steps chosen on PET-OMat-S v1.0.0, corrected to them), in our DFT code, 8 runs (70 atoms): 41 to 69 s each on 8 vCPUs (AMD EPYC, AMD EPYC 9755).", "r²SCAN+rVV10 points that relax a cluster (first steps chosen on PET-OMat-S v1.0.0, corrected to them), in our DFT code, 2 runs (70 atoms): 37 to 66 s each on 8 vCPUs (AMD EPYC, Intel Xeon).", "r²SCAN+rVV10 points that relax a cluster (first steps chosen on PET-MAD-S v1.6.0, corrected to them), in our DFT code (70 atoms): 207 s on 8 vCPUs (AMD EPYC).", "r²SCAN+rVV10 points that relax a cluster, with the search for lower states (first steps chosen on PET-OMat-S v1.0.0, corrected to them), in our DFT code, 3 runs (70 atoms): 201 to 780 s each on 16 vCPUs (AMD EPYC, Intel Xeon).", "RPBE points that relax a cluster, with the search for lower states (first steps chosen on PET-OMat-S v1.0.0, corrected to them), in our DFT code, 2 runs (70 atoms): 299 to 411 s each on 16 vCPUs (Intel Xeon).", "PBEsol points that relax a cluster, with the search for lower states (first steps chosen on PET-OMat-S v1.0.0, corrected to them), in our DFT code, 2 runs (70 atoms): 122 to 123 s each on 16 vCPUs (Intel Xeon).", "r²SCAN+rVV10 single points of a cluster lifted off its slab, with the search for lower states, in our DFT code, 2 runs (6 atoms): 176 to 186 s each on 8 vCPUs (AMD EPYC)."]}